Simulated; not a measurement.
{"film": "amorphous InGaZnO₄ (cooled at 270 K/ps)", "defect": "an oxygen vacancy", "series": "Oxygen vacancies in amorphous InGaZnO₄ (cooled at 270 K/ps), from site to site", "method": "Plane-wave PAW DFT in our DFT code, at the one k-point (¼, ¼, ¼) and at the film's own fixed lattice. r²SCAN found the structures, with the middle of a smooth cutoff at 330 eV in the searches and then at 540 eV. HSE06, DD-PBE0 and HISS are single points at those structures, at 510 eV. DD-PBE0 has 1/ε∞ = 0.279 of exact exchange, by the film's calculated ε∞, and HISS is a double range-separated hybrid. An even number of electrons was relaxed without spin, and then tested for a lower magnetic state in r²SCAN, but in the hybrids only at saddles with a narrow gap. \"HSE06, relaxed\" is no single point, but has each structure converged again in HSE06. At each charge DFT relaxed starting structures about the site, and for a full shell that stayed there a learned potential proposed more. The lowest form at the site was taken, which needn't be the lowest in the cell. Where hops were searched, it then settled, step by step, into any lower minimum that it reaches with its electrons kept, either over less than 0.2 eV or, if that minimum is no hop away, by a way no higher than its lowest hop. Values are for the settled form unless they say otherwise. A vacancy lies at that O site of the perfect film which is left over when all O are matched to those by the least movement, so it can move while trapped electrons stay on some of the same metals. An ionised one often settles at another site, and its main level then includes that move. Annealing, which wasn't done, would let an ionised one find lower sites and the glass close up further about it, and so raise its levels. A hop moves an O or H by over 1.5 Å to another site, or changes what an H is bonded to. It keeps any trapped electrons at every minimum and saddle on its way, and in r²SCAN has a barrier back of at least 0.15 eV. Its barrier is r²SCAN's highest saddle over the start, with no zero-point energy or correction for images. Where it has several, those within 0.1 eV of that one were tested too, and some lower ones, as where its prefactor is large. Its rate adds the waiting time over any of them that lengthens the wait by a quarter or more in some method. An untested one may still be the slowest. A rate is along that one way, and counts no time in any minimum but the start. A hop's end may fall further. A single hop may be undone, so these aren't the activation energies of diffusion. Climbing-image nudged elastic bands (NEBs) ran towards the likeliest neighbouring minima. A saddle was sought at each hump, and any that converged was relaxed down both sides, until saddles, or NEBs with no hump, joined the two ends, or a few rounds had run. The lowest hops found are given, with each sort of end in turn. Rates are from harmonic transition-state theory with quantum modes and no thermal expansion, times Skodje and Truhlar's tunnelling factor for a parabolic barrier. A prefactor is one saddle's rate divided by exp(−barrier/kT), so it includes the zero-point energy, which the barrier leaves out. Every method's rate has r²SCAN's prefactor, in which any other mode within 15 cm⁻¹ of zero counts as 15. The modes are the whole cell's, at the lower cutoff. Structures and charges are r²SCAN's. In, Ga and Zn count as bonded to O within 2.65, 2.35 and 2.5 Å, and to H within 2.45, 2.2 and 2.25. A bond to O is broken or made if it passes that by 0.15 Å on both sides. Coordinates are in Å from the O, the vacant site, the H or the middle of two H.", "film's_making": "The film is modelled by 8 cubic, periodic and stoichiometric cells of 168 atoms, with no surface and no hydrogen of their own. A learned potential cooled each from a melt, at 270 K/ps from 1,900 to 700 K, at no pressure. r²SCAN relaxed the cells to zero pressure, though a cube keeps a shear stress of about 1 GPa, and aged them: it put a vacancy (neutral, and +2) or a proton at each O, or a hydride beside each metal atom, relaxed, undid that and relaxed again, and kept any form that was over 0.04 eV lower with no O–O or metal–metal bond. A wider search can still find lower ones. A sputtered or ALD film isn't made so, and its structure may differ.", "known_errors": "At 34 sites r²SCAN's search was repeated with twice the effort and another seed. Of their 50 lowest barriers, 37 stayed within 0.05 eV. The rest moved by a median of 24%, and three several-fold, mostly as the defect began in another form. At the full cutoff and with opposite finite differences, 12 hops' r²SCAN prefactors moved by 0.08 of a decade (root mean square; 20%), but the harmonic approximation itself wasn't tested. Converged again in cells eight times as large, in r²SCAN at the lower cutoff, 61 barriers moved by 0.10 eV (root mean square; 12% of their mean), and most where the defect rearranges the film widely. Nine more had saddles whose filled level lay over r²SCAN's conduction edge or within 0.3 eV of it, and at least four of those ionised. Even with their electrons kept at the defect, the nine fell by 25% on average (17% in HSE06 at those structures), and two by over 75%. At the same structures, 31 r²SCAN barriers differed in VASP by 0.05 eV (root mean square; 6%). Against the RPA at the same structures, 36 barriers of defects with H were on average 12% lower in r²SCAN, and 7 to 8% in HSE06 and DD-PBE0, while HISS's scattered by 12%. For 24 of bare vacancies, the root mean square difference was 5% in HSE06 and DD-PBE0, 10% in r²SCAN and 14% in HISS. ", "lab_check": "We found no measured barrier or rate that is known to be this defect's, so these values are unchecked. Models of films' anneals and transistors' drift that were built on like calculations have missed their tests against measurements.", "cell": {"atoms": "In24 Ga24 Zn24 O96", "side_Å": 12.9, "film's_density_g/cm³": 5.75}, "site": "cell 7, site 154 (InGaZn), an O that was chosen at random, apart from its cell's others", "charges": [{"charge": "+2", "start": {"vacant_O_site_in_the_perfect_film": {"its_metals_(and_how_many_O_each_has)": "Ga at 1.86 Å (4 O), Zn at 2.06 Å (5 O), In at 2.22 Å (6 O)", "Bader_charge_e": -1.32, "electron's_potential_energy_over_the_mean_at_O_eV": 0.38}}, "search": "12 relaxations at neighbouring places, 19 NEBs and 24 saddles", "hops": [{"hop": "the vacancy moves", "saddles_on_the_way": 1, "film's_change": {"furthest_move": "O by 1.62 Å", "move_over_0.5_Å": "7 O, 1 Ga and 1 Zn", "bonds_broken": "3 In–O, 1 Ga–O and 3 Zn–O", "bonds_made": "3 In–O, 1 Ga–O and 1 Zn–O"}, "saddle": {"its_unstable_mode_moves_most": "O", "moving_O's_metals": "Zn at 1.95 Å (5 O), In at 2.11 Å (5 O), Ga at 2.13 Å (5 O), In at 2.20 Å (6 O)", "atoms_within_3.5_Å_of_the_moving_O_xyz": "O 0.00 0.00 0.00; Zn 0.34 -0.20 1.91; In -1.33 1.55 -0.51; Ga -1.52 -1.47 0.18; In 1.45 -1.30 -1.03; O 2.46 -0.20 0.69; O -2.35 -0.34 -1.04; O -0.34 -2.56 -0.68; O -1.61 -0.45 2.18; In 1.71 2.06 0.70; O -0.17 3.09 0.45; O 0.69 1.60 2.65", "imaginary_wavenumber_cm⁻¹": 72}, "end": {"metals_about_the_emptied_site": "In3Zn"}, "end_over_the_start_eV": {"r²SCAN": -0.13, "HSE06": 0.06, "DD-PBE0": 0.11, "HISS": 0.3, "HSE06, relaxed": 0.04}, "barrier_eV": {"r²SCAN": 0.49, "HSE06": 0.61, "DD-PBE0": 0.64, "HISS": 0.78, "HSE06, relaxed": 0.61}, "barrier's_range_across_methods": {"eV": 0.29, "percent_of_their_mean": 47}, "zero-point_change_eV": -0.03, "rates": {"100 °C": {"prefactor_THz": 15.0, "log10_of_the_rate_per_second": {"r²SCAN": 6.5, "HSE06": 5.0, "DD-PBE0": 4.5, "HISS": 2.6, "HSE06, relaxed": 5.0}, "range_in_decades": 4.0}, "250 °C": {"prefactor_THz": 13.0, "log10_of_the_rate_per_second": {"r²SCAN": 8.4, "HSE06": 7.3, "DD-PBE0": 7.0, "HISS": 5.6, "HSE06, relaxed": 7.3}, "range_in_decades": 2.8}, "400 °C": {"prefactor_THz": 13.0, "log10_of_the_rate_per_second": {"r²SCAN": 9.4, "HSE06": 8.6, "DD-PBE0": 8.3, "HISS": 7.2, "HSE06, relaxed": 8.6}, "range_in_decades": 2.2}}}, {"hop": "the vacancy moves", "saddles_on_the_way": 3, "at_the_highest": "a rearrangement on the way", "film's_change": {"furthest_move": "O by 1.74 Å", "move_over_0.5_Å": "6 O, 1 Zn and 1 In", "bonds_broken": "4 In–O, 1 Ga–O and 2 Zn–O", "bonds_made": "1 In–O, 1 Ga–O and 5 Zn–O"}, "saddle": {"its_unstable_mode_moves_most": "Zn", "moving_O's_metals": "Ga at 1.78 Å (4 O), In at 2.09 Å (6 O)", "atoms_within_3.5_Å_of_the_moving_O_xyz": "O 0.00 0.00 0.00; Ga -1.61 0.65 0.41; In 1.47 0.98 -1.12; Zn 0.64 -2.40 -0.72; Zn 0.59 1.97 1.57; O 2.22 -1.22 -0.51; Zn 1.90 -1.15 1.38; O 0.33 -1.18 2.48; O 0.52 2.86 -0.28; O -2.15 1.87 -0.87; O 2.52 1.54 0.71; O -1.48 1.82 1.98; O -2.99 -0.50 0.74; O 1.20 0.20 -3.03; O -0.59 -3.19 0.47", "imaginary_wavenumber_cm⁻¹": 120}, "end": {"metals_about_the_emptied_site": "InGa2Zn"}, "end_over_the_start_eV": {"r²SCAN": 0.67, "HSE06": 0.6, "DD-PBE0": 0.61, "HISS": 0.67, "HSE06, relaxed": 0.59}, "barrier_eV": {"r²SCAN": 0.89, "HSE06": 0.82, "DD-PBE0": 0.84, "HISS": 0.91, "HSE06, relaxed": 0.82}, "barrier's_range_across_methods": {"eV": 0.09, "percent_of_their_mean": 11}, "zero-point_change_eV": -0.05, "other_saddles_that_slow_it": [{"over_r²SCAN's_highest_eV": {"r²SCAN": -0.26, "HSE06": -0.2, "DD-PBE0": -0.2, "HISS": -0.25}, "imaginary_wavenumber_cm⁻¹": 62, "zero-point_change_eV": -0.02, "prefactor_THz": {"100 °C": 82.0, "250 °C": 85.0, "400 °C": 86.0}}, {"over_r²SCAN's_highest_eV": {"r²SCAN": -0.26, "HSE06": -0.23, "DD-PBE0": -0.24, "HISS": -0.28}, "imaginary_wavenumber_cm⁻¹": 52, "zero-point_change_eV": -0.02, "prefactor_THz": {"100 °C": 100.0, "250 °C": 100.0, "400 °C": 100.0}}], "rates": {"100 °C": {"prefactor_THz": 4400.0, "log10_of_the_rate_per_second": {"r²SCAN": 3.5, "HSE06": 4.5, "DD-PBE0": 4.3, "HISS": 3.3, "HSE06, relaxed": 4.6}, "range_in_decades": 1.2}, "250 °C": {"prefactor_THz": 4100.0, "log10_of_the_rate_per_second": {"r²SCAN": 6.9, "HSE06": 7.4, "DD-PBE0": 7.3, "HISS": 6.7, "HSE06, relaxed": 7.5}, "range_in_decades": 0.7}, "400 °C": {"prefactor_THz": 3900.0, "log10_of_the_rate_per_second": {"r²SCAN": 8.6, "HSE06": 8.9, "DD-PBE0": 8.8, "HISS": 8.5, "HSE06, relaxed": 9.0}, "range_in_decades": 0.5}}, "notes": ["Its prefactor is unusually large, as the modes are much softer at the saddle. The harmonic rate may be too high.", "Its rates count the other saddles given too, while the barrier and the prefactor beside them are those of r²SCAN's highest alone. A height over it is from single points at both saddles, as the search left them, with spin tested only at a narrow gap. Relaxed HSE06 takes HSE06's."]}, {"hop": "the vacancy moves", "saddles_on_the_way": 2, "film's_change": {"furthest_move": "O by 1.90 Å", "move_over_0.5_Å": "4 O, 1 Ga and 1 Zn", "bonds_broken": "3 In–O, 1 Ga–O and 3 Zn–O", "bonds_made": "2 In–O, 1 Ga–O and 3 Zn–O"}, "saddle": {"its_unstable_mode_moves_most": "O", "moving_O's_metals": "Zn at 1.84 Å (4 O), In at 1.98 Å (5 O)", "atoms_within_3.5_Å_of_the_moving_O_xyz": "O 0.00 0.00 0.00; Zn 1.53 -0.60 -0.83; In -1.83 -0.49 0.57; Ga -0.76 2.48 0.60; O 1.05 2.47 0.58; Zn 2.41 0.93 1.36; O -2.29 1.55 0.96; O 1.07 0.68 2.72; O 2.94 0.86 -0.50; O -1.64 -0.81 2.70; O 1.63 -0.77 -2.73; In 0.71 -1.38 2.92; O 2.16 -2.57 -0.76", "imaginary_wavenumber_cm⁻¹": 117}, "end": {"metals_about_the_emptied_site": "In2Zn2"}, "end_over_the_start_eV": {"r²SCAN": 0.58, "HSE06": 0.64, "DD-PBE0": 0.66, "HISS": 0.74, "HSE06, relaxed": 0.63}, "barrier_eV": {"r²SCAN": 0.94, "HSE06": 1.02, "DD-PBE0": 1.03, "HISS": 1.1, "HSE06, relaxed": 1.02}, "barrier's_range_across_methods": {"eV": 0.15, "percent_of_their_mean": 15}, "zero-point_change_eV": -0.03, "rates": {"100 °C": {"prefactor_THz": 43.0, "log10_of_the_rate_per_second": {"r²SCAN": 0.9, "HSE06": -0.1, "DD-PBE0": -0.3, "HISS": -1.2, "HSE06, relaxed": -0.1}, "range_in_decades": 2.1}, "250 °C": {"prefactor_THz": 41.0, "log10_of_the_rate_per_second": {"r²SCAN": 4.5, "HSE06": 3.8, "DD-PBE0": 3.7, "HISS": 3.0, "HSE06, relaxed": 3.8}, "range_in_decades": 1.5}, "400 °C": {"prefactor_THz": 40.0, "log10_of_the_rate_per_second": {"r²SCAN": 6.5, "HSE06": 6.0, "DD-PBE0": 5.9, "HISS": 5.4, "HSE06, relaxed": 6.0}, "range_in_decades": 1.1}}}]}, {"charge": "0", "start": {"vacant_O_site_in_the_perfect_film": {"its_metals_(and_how_many_O_each_has)": "Ga at 1.86 Å (4 O), Zn at 2.06 Å (5 O), In at 2.22 Å (6 O)", "Bader_charge_e": -1.32, "electron's_potential_energy_over_the_mean_at_O_eV": 0.38}, "trapped_electrons": {"of_the_highest_filled_level": "Ga with 3 O has 29% (and gains 0.88 e), In with 5 O has 5% (and gains 0.13 e)", "closest_of_those_metals": "Ga–In at 3.51 Å, against 3.58 in the perfect film"}}, "search": "13 relaxations at neighbouring places, 11 NEBs and 13 saddles", "ionising": "It can give electrons to the conduction band. In r²SCAN the lowest such way found has its top 0.14 eV over the start. That is only an upper bound, and has no rate, since the band lies well over its true edge at this k-point.", "hops": "None with a converged saddle and its electrons trapped all the way was found within about 3.5 eV, which doesn't show that there is none."}], "note_on_the_runs": "A run of rough relaxations has up to four, with the time of all and the steps of the longest.", "run_times": ["rough r²SCAN relaxations of a search, in our DFT code, 7 runs (167 atoms): 49 to 351 s each on 8 vCPUs (AMD EPYC, Intel Xeon).", "rough r²SCAN bands, with their saddles and descents, in our DFT code, 30 runs (167 atoms): 208 to 1,465 s each on 8 vCPUs (AMD EPYC, Intel Xeon).", "r²SCAN saddle search and single point, in our DFT code, 4 runs (167 atoms): 259 to 544 s each on 8 vCPUs (AMD EPYC).", "single points in HSE06, DD-PBE0, HISS, with the search for lower states, in our DFT code, 5 runs (167 atoms): 41 to 52 s each on one H200.", "HSE06 saddle search and single point, in our DFT code, 2 runs (167 atoms): 28 to 34 s each on one H100.", "r²SCAN relaxation and single point, in our DFT code, 3 runs (167 atoms): 150 to 231 s each on 8 vCPUs (AMD EPYC).", "HSE06 relaxation and single point, in our DFT code, 3 runs (167 atoms): 21 to 31 s each on one H200.", "the whole cell's rough r²SCAN force constants, by finite differences, in our DFT code, 4 runs (167 atoms): 160 to 173 s each on one H200.", "HSE06 saddle search and single point, in our DFT code (167 atoms): 34 s on one H200.", "single points in HSE06, DD-PBE0, HISS, with the search for lower states, in our DFT code (167 atoms): 43 s on one H100.", "the whole cell's rough r²SCAN force constants, by finite differences, in our DFT code, 2 runs (167 atoms): 189 to 195 s each on one H100.", "single points in r²SCAN, HSE06, DD-PBE0, HISS, with the search for lower states, in our DFT code, 3 runs (167 atoms): 39 to 49 s each on one H100."]}